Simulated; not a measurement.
{"material": "P-43m Cu₃TaTe₄(100) on Pm-3m BaSnO₃(100)", "family": "junctions of semiconductors and insulators", "design": {"substrate": "BaSnO3", "film": "Cu3TaTe4", "fit": 1}, "method": "One abrupt interface between two stoichiometric slabs in vacuum, at 0 K, with the film strained to the substrate. Indices are on the axes of each space group's standard setting. Each crystal was relaxed beforehand in r²SCAN+rVV10 in VASP. The learned potential PET-MAD ranked its faces and endings, and with D3 chose the arrangement, and but for magnetic metals and some other magnets set the film's thinning and inner displacements and each slab's far face, which DFT holds as they are. r²SCAN+rVV10 in our DFT code (PAW, 480 eV, dipole correction) relaxed up to 6 Å on each side of the interface, and the same atoms of each slab alone, for up to three pairs of endings. The values are those of the pair with the highest work of separation less the cost of its two cuts, which is the potential's less what the bare slabs gain in DFT. That pair's bare film is then compared, by its shape, with a table, made once beforehand, of the substrates that this library's calculations relaxed for the same cut of its face. Here the most like of them lies clearly above the lowest in a cell that tiles this one, of those with no more paired anions. So the film is also started from that lowest slab, strained to fit, and relaxed and run in the same way as the search's. It ends 0.18 J/m² lower, so the work of separation, the film's bare levels and the dipole are that film's. The field that carries the film's band edges to the interface in the joined cell is still fitted with the search's own film. Band edges are those of the unstrained bulk crystals in HSE06, plus any spin–orbit shift, lined up by the atoms' potentials in each slab's middle, and followed to the interface along any field there. The spin–orbit shifts of BaSnO₃ and Cu₃TaTe₄ are from r²SCAN in VASP.", "check_against_measurements": {"summary": "The valence offsets were compared with published measurements on 103 pairs, whatever face was measured, and the conduction offsets on 40, many of them derived from measured gaps. They were 0.91 and 0.93 eV off (root mean square). Half of the valence offsets were within 0.38 eV, but 19 missed by over 1 eV, and the worst by 3.9 eV. Sorted afterwards, those with a face that is said to be made neutral by a partly filled plane, or with a warning of a field, did no better than predicting no change, and those with a gap of over 6 eV were about 1.2 eV off. The work and the dipole are unchecked. About a fifth of the library was added after this comparison: most of its magnets, ordered alloys and semimetals, every crystal of over 24 atoms, and those with Pr, Nd or a noble gas.", "properties": {"valence offset": {"bar": "missed, with a mean error in a change of 0.92 eV, against a bar of 0.35 and 1.76 for predicting no change", "least_change_taken_as_resolved": "0.95 eV"}, "conduction offset": {"bar": "missed, with a mean error in a change of 0.70 eV, against a bar of 0.35 and 1.42 for predicting no change", "least_change_taken_as_resolved": "0.95 eV"}}}, "warnings": ["Nothing tests how far the two crystals would react in time, or whether this interface could be grown. Other faces, endings or oxygen contents can give very different values."], "caution": "Some of these results are doubtful; see the notes after them.", "substrate": {"formula": "BaSnO3", "space_group": "Pm-3m", "lattice_lengths_A": [4.123, 4.123, 4.123], "face": "(100)", "cells_in_the_ending": 1, "outer_planes_before_relaxing": "SnO₂, BaO at 2.1 Å", "on_the_relaxed_bare_face": "each element's outermost atom lies at a depth of 0.0 Å for O, 0.0 Å for Sn and 2.0 Å for Ba", "hse06_gap_eV": 2.58, "r2scan_rvv10_gap_without_spin_orbit_coupling_eV": 1.63, "spin_orbit_coupling_included": true, "bare_ionisation_energy_eV": 6.91, "bare_electron_affinity_eV": 4.33}, "film": {"formula": "Cu3TaTe4", "space_group": "P-43m", "lattice_lengths_A": [5.907, 5.907, 5.907], "face": "(100)", "cells_in_the_ending": 2, "outer_planes_before_relaxing": "Cu, Te₄ at 1.4 Å, Cu₄Ta₂ at 3.0 Å", "on_the_relaxed_bare_face": "each element's outermost atom lies at a depth of 0.0 Å for Te, 1.5 Å for Cu and 1.7 Å for Ta", "note": "The lattice lengths are the unstrained crystal's, and the bare levels the strained film's.", "hse06_gap_eV": 1.63, "r2scan_rvv10_gap_without_spin_orbit_coupling_eV": 1.26, "spin_orbit_coupling_included": true, "bare_ionisation_energy_eV": 5.41, "bare_electron_affinity_eV": 3.78}, "fit": "2 cells of Cu₃TaTe₄(100) on 4 of BaSnO₃(100), with [010] along [011], in 68.0 Å² and 164 atoms; the film is strained by −1.3% and −1.3% in the plane and +0.9% along its normal", "values": {"valence_offset_eV": 1.23, "conduction_offset_eV": 0.28, "work_of_separation_J_per_m2": 0.72, "shortest_distance_across_A": 1.89, "interface_dipole_eV": -0.27, "alignment": "staggered (type II), with the lower conduction edge in BaSnO₃ and the higher valence edge in Cu₃TaTe₄"}, "standard_errors": {}, "definitions": {"valence_offset_eV": "The film's valence edge less the substrate's.", "conduction_offset_eV": "The film's conduction edge less the substrate's.", "work_of_separation_J_per_m2": "The energy to part the interface into two relaxed slabs, with the film still strained.", "shortest_distance_across_A": "The shortest distance between an atom of the substrate and one of the film.", "interface_dipole_eV": "How far joining raises the film's levels against the substrate's, from where a common vacuum level puts them."}, "search": ["the learned potential PET-MAD, with D3's dispersion, relaxed 32 placings of 2 pairs of endings, and has a work of separation of 0.93 J/m² for this one, against its own bare slabs", "BaSnO₃ ends, before relaxing and in one cell of its face, in SnO₂, BaO at 2.1 Å", "Cu₃TaTe₄(100) is made neutral by a partly filled outer plane, and ends, before relaxing and in 2 cells of its face, in Cu, Te₄ at 1.4 Å, Cu₄Ta₂ at 3.0 Å"], "other_endings": ["with BaSnO₃ ending in BaO, SnO₂ at 2.1 Å, the search's own cells rank 0.06 J/m² behind in the same DFT, and that pair was taken no further"], "bonding": "shortest distance across 1.89 Å (Cu–O, the film's atom first); contacts within 1.17 times their covalent radii and 0.7 Å of both atoms' shortest: Cu–O 1.5 per nm² at 1.89 Å, Te–Sn 2.9 per nm² at 3.12 Å", "structure": {"cell_A": [[4.123, 4.123, 0.0], [-8.247, 8.247, 0.0], [0.0, 0.0, 57.6]], "symbols": "Ba O Sn O O Ba O Sn O O Ba O Sn O O Ba O Sn O O Ba O Sn O O Ba O Sn O O Ba O Sn O O Ba O Sn O O Ba O Sn O O Ba O Sn O O Ba O Sn O O Ba O Sn O O Ba O Sn O O Ba O Sn O O Ba O Sn O O Ba O Sn O O Ba O Sn O O Ba O Sn O O Ba O Sn O O Ba O Sn O O Cu Te Te Te Te Cu Cu Ta Cu Cu Ta Te Te Te Te Cu Cu Te Te Te Te Cu Cu Ta Cu Cu Ta Te Te Te Te Cu Cu Te Te Te Te Cu Cu Ta Cu Cu Ta Te Te Te Te Cu Cu Te Te Te Te Cu Cu Ta Cu Cu Ta Te Te Te Te Cu", "substrate_atoms": 100, "positions_from_the_learned_potential_A": [[-4.12, 4.12, 7.07], [-2.06, 6.18, 6.95], [-2.06, 6.18, 8.99], [-4.12, 6.18, 9.01], [-2.06, 4.12, 9.01], [-0.0, 8.24, 11.09], [-2.06, 6.19, 11.06], [-2.06, 6.18, 13.12], [-4.12, 6.18, 13.12], [-2.06, 4.12, 13.12], [-4.12, 4.12, 15.19], [-2.06, 6.18, 15.19], [-2.06, 6.18, 17.25], [-4.12, 6.18, 17.25], [-2.06, 4.12, 17.25], [-4.12, 4.12, 19.31], [-2.06, 6.18, 19.31], [-2.06, 6.18, 21.36], [-4.12, 6.18, 21.36], [-2.06, 4.12, 21.37], [-0.02, 8.26, 23.46], [-2.07, 6.17, 23.42], [-2.09, 6.19, 25.47], [-4.12, 6.19, 25.42], [-2.07, 4.1, 25.46], [-4.12, 8.25, 7.07], [-2.06, 10.31, 6.95], [-2.06, 10.31, 8.99], [-4.12, 10.31, 9.01], [-2.06, 8.24, 9.01], [-4.13, 8.24, 11.09], [-2.06, 10.31, 11.06], [-6.18, 6.18, 13.12], [-4.12, 10.31, 13.12], [-2.06, 8.25, 13.12], [-4.12, 8.25, 15.19], [-6.18, 6.18, 15.19], [-6.18, 6.18, 17.25], [-4.12, 10.31, 17.25], [-2.06, 8.25, 17.25], [-4.12, 8.25, 19.31], [-6.18, 6.18, 19.31], [-6.18, 6.19, 21.36], [-4.12, 10.32, 21.38], [-2.06, 8.25, 21.37], [-4.11, 8.24, 23.47], [-6.18, 6.2, 23.42], [-6.16, 6.19, 25.47], [-4.08, 10.35, 25.45], [-2.07, 8.25, 25.44], [-8.25, 8.25, 7.07], [2.06, 2.06, 6.95], [-6.19, 10.31, 8.99], [0.0, 2.06, 9.01], [-6.18, 8.24, 9.01], [-4.13, 12.37, 11.09], [2.06, 2.06, 11.06], [2.06, 2.06, 13.12], [0.0, 2.06, 13.12], [-6.18, 8.25, 13.12], [0.0, 0.0, 15.19], [2.06, 2.06, 15.19], [2.06, 2.06, 17.25], [0.0, 2.06, 17.25], [-6.18, 8.25, 17.25], [0.0, 0.0, 19.31], [2.06, 2.06, 19.31], [2.06, 2.06, 21.36], [0.0, 2.06, 21.36], [-6.18, 8.25, 21.37], [-8.22, 8.25, 23.46], [2.01, 2.08, 23.43], [-6.1, 10.31, 25.44], [-0.0, 2.06, 25.61], [-6.17, 8.28, 25.46], [0.0, 4.12, 7.07], [2.06, 6.18, 6.95], [2.06, 6.18, 8.99], [0.0, 6.18, 9.01], [2.06, 4.12, 9.01], [-0.0, 4.12, 11.09], [2.06, 6.19, 11.06], [-2.06, 2.06, 13.12], [0.0, 6.18, 13.12], [2.06, 4.12, 13.12], [0.0, 4.12, 15.19], [-2.06, 2.06, 15.19], [-2.06, 2.06, 17.25], [0.0, 6.18, 17.25], [2.06, 4.12, 17.25], [0.0, 4.12, 19.31], [-2.06, 2.06, 19.31], [2.06, 6.18, 21.36], [0.0, 6.18, 21.38], [2.07, 4.12, 21.37], [-0.02, 4.12, 23.46], [-2.01, 2.05, 23.43], [1.97, 6.18, 25.44], [-0.04, 6.16, 25.45], [2.06, 4.13, 25.48], [-4.15, 6.2, 50.65], [-4.15, 8.41, 49.57], [0.0, 8.11, 49.58], [-0.0, 4.17, 49.63], [4.1, 4.1, 49.63], [-6.25, 8.24, 48.05], [-2.07, 8.26, 48.04], [-4.14, 6.2, 48.0], [-2.02, 4.16, 48.05], [2.05, 4.14, 48.06], [-0.01, 2.07, 48.06], [-1.98, 6.2, 46.48], [-2.17, 10.32, 46.48], [-6.1, 10.32, 46.49], [1.95, 6.2, 46.49], [-4.14, 6.2, 45.07], [-0.02, 2.08, 45.07], [-4.14, 8.35, 43.63], [-0.01, 8.17, 43.64], [-0.02, 4.22, 43.63], [-4.14, 12.3, 43.64], [-6.2, 8.26, 42.09], [-2.07, 8.26, 42.09], [-4.14, 6.2, 42.09], [-2.08, 4.14, 42.09], [2.05, 4.14, 42.09], [-0.01, 2.07, 42.09], [-1.98, 6.2, 40.54], [-2.17, 10.33, 40.54], [-6.11, 10.32, 40.54], [1.96, 6.2, 40.54], [-4.14, 6.2, 39.11], [-0.02, 2.08, 39.11], [-4.14, 8.35, 37.67], [-0.01, 8.17, 37.68], [-0.02, 4.22, 37.67], [-4.14, 12.3, 37.68], [-6.2, 8.26, 36.13], [-2.07, 8.26, 36.13], [-4.14, 6.2, 36.13], [-2.08, 4.14, 36.13], [2.05, 4.14, 36.13], [-0.01, 2.07, 36.13], [-1.98, 6.2, 34.58], [-2.17, 10.33, 34.58], [-6.11, 10.32, 34.58], [1.96, 6.2, 34.58], [-4.14, 6.2, 33.15], [-0.02, 2.08, 33.15], [-4.13, 8.35, 31.72], [-0.03, 8.17, 31.72], [-0.03, 4.23, 31.74], [-4.13, 12.3, 31.74], [-6.2, 8.23, 30.18], [-2.08, 8.26, 30.14], [-4.14, 6.2, 30.16], [-2.07, 4.17, 30.18], [2.05, 4.14, 30.22], [-0.01, 2.08, 30.19], [-2.01, 6.2, 28.61], [-2.14, 10.33, 28.62], [-6.04, 10.32, 28.7], [1.9, 6.2, 28.7], [-0.01, 2.08, 27.5]], "relaxed_positions_A": [[-4.12, 4.12, 7.07], [-2.06, 6.18, 6.95], [-2.06, 6.18, 8.99], [-4.12, 6.18, 9.01], [-2.06, 4.12, 9.01], [-0.0, 8.24, 11.09], [-2.06, 6.19, 11.06], [-2.06, 6.18, 13.12], [-4.12, 6.18, 13.12], [-2.06, 4.12, 13.12], [-4.12, 4.12, 15.19], [-2.06, 6.18, 15.19], [-2.06, 6.18, 17.25], [-4.12, 6.18, 17.25], [-2.06, 4.12, 17.25], [-4.12, 4.12, 19.31], [-2.06, 6.18, 19.31], [-2.06, 6.18, 21.37], [-4.12, 6.19, 21.36], [-2.06, 4.12, 21.37], [-0.02, 8.25, 23.46], [-2.06, 6.17, 23.42], [-2.09, 6.18, 25.47], [-4.12, 6.18, 25.38], [-2.07, 4.1, 25.46], [-4.12, 8.25, 7.07], [-2.06, 10.31, 6.95], [-2.06, 10.31, 8.99], [-4.12, 10.31, 9.01], [-2.06, 8.24, 9.01], [-4.13, 8.24, 11.09], [-2.06, 10.31, 11.06], [-6.18, 6.18, 13.12], [-4.12, 10.31, 13.12], [-2.06, 8.25, 13.12], [-4.12, 8.25, 15.19], [-6.18, 6.18, 15.19], [-6.18, 6.18, 17.25], [-4.12, 10.31, 17.25], [-2.06, 8.25, 17.25], [-4.12, 8.25, 19.31], [-6.18, 6.18, 19.31], [-6.18, 6.19, 21.37], [-4.13, 10.32, 21.38], [-2.06, 8.25, 21.37], [-4.1, 8.24, 23.46], [-6.19, 6.2, 23.43], [-6.16, 6.19, 25.47], [-4.09, 10.35, 25.44], [-2.06, 8.25, 25.44], [-8.25, 8.25, 7.07], [2.06, 2.06, 6.95], [-6.19, 10.31, 8.99], [0.0, 2.06, 9.01], [-6.18, 8.24, 9.01], [-4.13, 12.37, 11.09], [2.06, 2.06, 11.06], [2.06, 2.06, 13.12], [0.0, 2.06, 13.12], [-6.18, 8.25, 13.12], [0.0, 0.0, 15.19], [2.06, 2.06, 15.19], [2.06, 2.06, 17.25], [0.0, 2.06, 17.25], [-6.18, 8.25, 17.25], [0.0, 0.0, 19.31], [2.06, 2.06, 19.31], [2.06, 2.07, 21.36], [-0.0, 2.06, 21.36], [-6.18, 8.25, 21.37], [-8.22, 8.25, 23.45], [2.02, 2.08, 23.42], [-6.1, 10.31, 25.43], [-0.0, 2.06, 25.56], [-6.17, 8.28, 25.46], [0.0, 4.12, 7.07], [2.06, 6.18, 6.95], [2.06, 6.18, 8.99], [0.0, 6.18, 9.01], [2.06, 4.12, 9.01], [-0.0, 4.12, 11.09], [2.06, 6.19, 11.06], [-2.06, 2.06, 13.12], [0.0, 6.18, 13.12], [2.06, 4.12, 13.12], [0.0, 4.12, 15.19], [-2.06, 2.06, 15.19], [-2.06, 2.06, 17.25], [0.0, 6.18, 17.25], [2.06, 4.12, 17.25], [0.0, 4.12, 19.31], [-2.06, 2.06, 19.31], [2.06, 6.18, 21.36], [0.0, 6.17, 21.38], [2.06, 4.12, 21.37], [-0.02, 4.12, 23.45], [-2.02, 2.05, 23.42], [1.98, 6.18, 25.43], [-0.04, 6.15, 25.44], [2.06, 4.12, 25.48], [-4.14, 6.2, 50.64], [-4.15, 8.41, 49.57], [0.01, 8.1, 49.57], [0.0, 4.16, 49.63], [4.1, 4.1, 49.63], [-6.24, 8.24, 48.04], [-2.07, 8.26, 48.03], [-4.13, 6.19, 47.99], [-2.02, 4.16, 48.04], [2.05, 4.13, 48.05], [-0.01, 2.07, 48.05], [-1.98, 6.2, 46.47], [-2.17, 10.31, 46.48], [-6.1, 10.31, 46.48], [1.96, 6.2, 46.49], [-4.13, 6.2, 45.06], [-0.01, 2.08, 45.06], [-4.14, 8.34, 43.63], [-0.01, 8.17, 43.63], [-0.01, 4.22, 43.63], [-4.13, 12.29, 43.63], [-6.2, 8.26, 42.08], [-2.07, 8.26, 42.08], [-4.13, 6.19, 42.08], [-2.07, 4.14, 42.08], [2.05, 4.13, 42.08], [-0.01, 2.07, 42.08], [-1.98, 6.19, 40.53], [-2.16, 10.32, 40.53], [-6.1, 10.32, 40.53], [1.96, 6.2, 40.53], [-4.13, 6.2, 39.1], [-0.01, 2.08, 39.1], [-4.14, 8.34, 37.67], [-0.01, 8.17, 37.67], [-0.01, 4.22, 37.67], [-4.13, 12.29, 37.67], [-6.2, 8.26, 36.12], [-2.07, 8.26, 36.12], [-4.13, 6.19, 36.12], [-2.07, 4.14, 36.12], [2.05, 4.13, 36.12], [-0.01, 2.07, 36.12], [-1.98, 6.19, 34.57], [-2.16, 10.32, 34.57], [-6.1, 10.32, 34.57], [1.96, 6.2, 34.57], [-4.13, 6.2, 33.14], [-0.01, 2.08, 33.14], [-4.12, 8.35, 31.7], [-0.02, 8.17, 31.7], [-0.02, 4.23, 31.73], [-4.12, 12.29, 31.73], [-6.2, 8.22, 30.17], [-2.07, 8.26, 30.12], [-4.13, 6.2, 30.14], [-2.07, 4.17, 30.17], [2.05, 4.14, 30.21], [-0.01, 2.07, 30.19], [-2.01, 6.2, 28.58], [-2.13, 10.32, 28.58], [-6.05, 10.32, 28.68], [1.91, 6.2, 28.68], [-0.01, 2.07, 27.45]], "largest_force_eV_per_A": 0.043}, "notes_on_the_results": {"warnings": ["Cu₃TaTe₄'s bare levels, and so the dipole, are those of its partly filled plane, and may be far from a real surface's. So may the line-up, where the crystals hardly bond.", "Alone, the slab of Cu₃TaTe₄ has rearranged, moving an atom of Cu by 4.1 Å. Its bare levels are that slab's, and the work is measured against it.", "The joined cell is the search's own, and wasn't started again from the lower bare film, so it may not be the lowest. A lower one would have a higher work, and could have another line-up and dipole.", "The comparison with measurements had each search's own bare slabs and joined cell, so it doesn't test a work that is found this way."]}, "run_times": ["structure search with the learned potential PET-MAD and D3 (164 atoms): 285 s on 16 vCPUs (Intel Xeon).", "r²SCAN+rVV10 potentials and edges of a bulk crystal in our DFT code, 2 runs (5 to 8 atoms): 8 s each on 16 vCPUs (AMD EPYC).", "HSE06 band edges of a bulk crystal in our DFT code, 2 runs (5 to 8 atoms): 6 to 18 s each on 16 vCPUs (AMD EPYC).", "r²SCAN+rVV10 relaxation of a slab in our DFT code, 5 runs (64 to 164 atoms): 59 to 2,033 s each on 16 vCPUs (AMD EPYC, Intel Xeon).", "r²SCAN+rVV10 single point of a slab in our DFT code, 5 runs (64 to 164 atoms): 36 to 385 s each on 16 vCPUs (AMD EPYC, Intel Xeon).", "r²SCAN+rVV10 relaxation of the film that starts from the table's slab in our DFT code (64 atoms): 303 s on 16 vCPUs (Intel Xeon).", "r²SCAN+rVV10 single point of the film that starts from the table's slab in our DFT code (64 atoms): 66 s on 16 vCPUs (Intel Xeon).", "HSE06 band edges of BaSnO₃, at listed points and over the zone, in our DFT code (5 atoms): 7 s on 16 vCPUs (Intel Xeon).", "HSE06 band edges of Cu₃TaTe₄, at listed points and over the zone, in our DFT code (8 atoms): 28 s on 16 vCPUs (AMD EPYC)."]}